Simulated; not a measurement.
{"formula": "Fr3KTe2", "space_group": "P-4m2", "property": "effective masses", "method": {"name": "r²SCAN+rVV10 without spin–orbit coupling or phonons, as the bare bands' conductivity masses, averaged over each edge's carriers at 300 K", "program": "The DFT code and BoltzTraP2 26.3.1", "known_error": "In our tests against HSE06 with spin–orbit coupling, r²SCAN's mean masses were 8% off for the electrons of 12 semiconductors and 13% off for the holes of nine, which were mostly too light."}, "notes": ["A carrier's mass is the harmonic mean over directions.", "The distance to the next band is the least at one k-point, among the states within 0.1 eV of the edge.", "Spin–orbit coupling on its heavy atoms can change the masses markedly.", "The remaining notes are on the crystal's structure and ground state.", "Nearly all the compounds of Fr from which the hull is built are copies of like elements' compounds, so a missing competing phase is likelier than usual.", "The gap in r²SCAN+rVV10 is typically 20 to 30% too narrow, by our tests."], "structure": {"cell": {"a": 6.248, "c": 8.819}, "sites": [["Fr", "1a", 0, 0, 0], ["Fr", "1b", 0.5, 0.5, 0], ["Fr", "1c", 0.5, 0.5, 0.5], ["K", "1d", 0, 0, 0.5], ["Te", "2g", 0, 0.5, 0.2626]], "relaxed_in": "r²SCAN+rVV10", "starting_structure": "a guess, made by putting other elements into another crystal's structure, with its cell estimated from like compounds, by learned potentials and a fit to DFT's volumes"}, "values": {"electron_mass_mₑ": 0.29, "electron_masses_by_direction_mₑ": {"in the ab plane": 0.29, "along c": 0.3}, "electron_density_of_states_mass_mₑ": 0.29, "effective_density_of_conduction_states_at_300_K_per_cm3": 3.9e+18, "conduction_bottom_at": "Γ", "distance_to_the_next_conduction_band_eV": 0.92, "hole_mass_mₑ": 2.0, "hole_masses_by_direction_mₑ": {"in the ab plane": 2.9, "along c": 1.3}, "hole_density_of_states_mass_mₑ": 2.0, "effective_density_of_valence_states_at_300_K_per_cm3": 6.8e+19, "valence_top_at": "M", "distance_to_the_next_valence_band_eV": 0.05}, "ground_state": {"method": "r²SCAN+rVV10", "program": "dft", "energy_above_hull_meV_per_atom": 70, "magnetic_order": "none"}, "run_times": {"this_property": ["r²SCAN+rVV10 single point with band energies, 2 runs (6 atoms, 36 k-points): 27 s (bands at 24 k-points) and 32 s (bands at 39 k-points) on 4 vCPUs (Intel Xeon).", "r²SCAN+rVV10 single point with band energies, 4 runs (6 atoms, 36 k-points): from 25 s (bands at 141 k-points) to 69 s (bands at 320 k-points) on 16 vCPUs (Intel Xeon), summing to 3.1 min.", "BoltzTraP2, band interpolation and Boltzmann transport (6 atoms, 5 bands, 256 irreducible k-points): 9 s on 4 vCPUs (AMD EPYC).", "Together these used 55 vCPU-minutes."]}}